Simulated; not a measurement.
{"reaction": "Cu(acac) + H2O → CuH(acac)(OH)", "what": "Oxidative addition in the gas: the metal inserts into the O–H bond of H2O.", "abbreviations": {"acac": "acetylacetonate, C5H7O2"}, "about": "One reaction of two uncharged molecules in the gas. The first is a precursor for atomic layer or chemical vapour deposition, a fragment of one or the product of its earlier exchanges, and the other a co-reactant, etchant, by-product or radical that it may meet. Such reactions run where doses overlap, and are only analogues of those on a surface. The reaction was listed by rule, so the same pair may react faster in another way, and its molecules may never have been made. Each is taken as a monomer, though some, such as BH3 and many of Al's, dimerise. Formulas show which atoms are joined, and no multiple bonds.", "method": {"program": "PySCF 2.15.1, in Gaussian basis sets with density fitting. Elements beyond Kr have scalar-relativistic core potentials, and lighter ones no relativity.", "search": "The learned potential OrbMol-v2 searched each molecule's shapes, conformers and spins. It sought the path from random guesses with the bonds half made, and by drawing the free molecules together, and followed each saddle down on both sides. Isomers of one complex are taken to interconvert freely.", "structures": "The lowest few forms of each molecule and the lowest path's saddles were relaxed in ωB97X-D3(BJ), in def2-TZVP with def2-SVP on C and H. So were that path's intermediates, and the reactants' complex and the deepest one where the potential binds them by over 34 kJ/mol, in one whole spin. That functional also gave the harmonic vibrations (by finite differences), the dipoles, the Mayer bond orders and the Hirshfeld charges, whose free atoms are spherical, spin-restricted Hartree–Fock ones.", "energies": "Single points on those structures in def2-TZVPD, with no counterpoise correction. ωB97M-V is the main method, and each molecule has the spin that is lowest in it. Open shells are unrestricted, and so is a singlet saddle, pair's complex or molecule with a partly filled d shell, where ωB97X-D3(BJ) finds that lower. Those states were tested for stability only in that functional, from which the others start. The d⁰ molecules of Cr, Ru and Os were tested too, unless a doubt says otherwise, but are taken as open shells only where all four functionals prefer that by 8 kJ/mol or more, since exact exchange favours it. Other singlet molecules are restricted and untested. r²SCAN has no exact exchange, and usually puts barriers too low. Spin–orbit coupling is left out, but for the levels of free O, OH and halogen atoms, which are from separate first-order PBE0 runs in our DFT code.", "CCSD(T)": "On restricted Hartree–Fock orbitals with a frozen core, in def2-TZVPP, plus MP2's change on going to def2-QZVPP. It isn't extrapolated to a complete basis. Transition metals' outer s and p shells, and the d shells of Ga to Br and In to I, are correlated in these valence bases with no counterpoise correction, which overbinds their saddles and complexes (by up to 26 kJ/mol, or 39%, in a few tests in MP2).", "thermal_terms": "Ideal gases at 1 bar, of rigid rotors with unscaled harmonic vibrations, each in one conformer. The entropy of modes under about 100 cm⁻¹ is damped by Grimme's formula. All the methods share these terms.", "rates": "Transition-state theory from the free reactants over each saddle, with Eckart's tunnelling. That is in series with their meeting, as hard spheres 5 Å across, and with the products' parting, by detailed balance with such a meeting (or for a single product, with its falling apart at kT/h). They're forward rates, in the limit of high pressure, with any complex in a steady state. An error of 10 kJ/mol changes one eightfold at 300 °C. The shared entropies' error can be tenfold too, and isn't in the spread."}, "known_errors": ["Against measurements on small molecules, ωB97M-V missed three of our five marks. Its reaction enthalpies are off by 7 kJ/mol on average (8%) in 27 cases with no transition metal, which passed, and by 20 (24%) in 14 with one, which missed. Its 16 rates of abstraction are off threefold on average, which passed. Its 12 other rates are off twentyfold, and their changes between like cases by 106%, which missed. The worst are its only two of transition metals: Ti(NMe2)4 with NH3 is ten million times too slow, for no known reason, and Fe(CO)4 with H2, which changes spin, 20,000 times too fast. Its 20 activation energies are off by 7 kJ/mol (42%), which missed. In that order CCSD(T), which lacks that Ti case, is off by 6%, 16%, elevenfold, eightfold and 21%. Four more cases have no calculated rate. Nearly all the rates are of silanes and germanes, and none is of Mo, W, Ru, Rh or Ir, nor of an exchange between centres, a silylation, an addition to an oxo or a transfer of O.", "In 47 random cases with a rate, most of them small, a separate search from other random starts gave one over ten times higher in 1 (2%), by 300,000 times, and over ten times lower in 2.", "DFT refines only the potential's lowest saddle for a stage, unless that fails. "], "molecules": {"Cu(acac)": {"spin": "singlet", "charges_e": ["Cu +0.41"], "dipole_D": 0.51, "symmetry_number": 2}, "H2O": {"spin": "singlet", "reacting_bonds": ["O–H 0.96 Å, order 1.00"], "dipole_D": 2.05, "symmetry_number": 2}, "CuH(acac)(OH)": {"spin": "singlet", "reacting_bonds": ["Cu–O 1.77 Å, order 1.03", "Cu–H 1.41 Å, order 0.81"], "charges_e": ["Cu +0.59"], "dipole_D": 3.07, "symmetry_number": 1}}, "the_parted_bond_in_the_product": "O–H 2.03 Å, order 0.09", "reaction_enthalpy_at_298_K_kJ_mol": {"ωB97M-V": 107.0, "PW6B95-D3(BJ)": 101.9, "PBE0-D3(BJ)": 90.7, "r²SCAN-D4": 19.3, "CCSD(T)": 69.1, "range": "87.7 kJ/mol, 113% of their mean size", "signs": "agree"}, "of_which_zero_point_kJ_mol": 3.2, "reaction_entropy_at_298_K_J_mol_K": -149.3, "ωB97M-V_reaction_free_energy_at_1_bar_kJ_mol": {"100 °C": 162.8, "200 °C": 177.8, "300 °C": 192.5, "400 °C": 207.0}, "paths": [{"whole_spin": "singlet", "tries": 160, "path": "The lowest found. A lower one may exist.", "stages": [{"saddle_between": "the reactants' complex and the product, by descents on the potential, whose saddle is like this one", "imaginary_mode_cm-1": "542i", "enthalpy_over_the_free_reactants_at_298_K_kJ_mol": {"ωB97M-V": 109.0, "PW6B95-D3(BJ)": 105.6, "PBE0-D3(BJ)": 94.8, "r²SCAN-D4": 30.5, "CCSD(T)": 73.1, "range": "78.5 kJ/mol, 95% of their mean size", "signs": "agree"}, "of_which_zero_point_kJ_mol": -1.7, "entropy_at_298_K_J_mol_K": -142.2, "parting": ["O–H 1.69 Å, order 0.21"], "forming": ["Cu–O 1.80 Å, order 0.89", "Cu–H 1.42 Å, order 0.70"], "charge_on_the_first_reactants_atoms_e": 0.22, "structure_Å": "Cu 0.00 0.00 0.00; C -2.06 1.76 -3.14; H -3.12 1.89 -3.37; H -1.56 2.74 -3.10; H -1.58 1.18 -3.95; C -1.83 1.03 -1.84; O -0.60 0.87 -1.54; C -2.93 0.62 -1.08; H -3.93 0.83 -1.47; C -2.85 -0.07 0.16; C -4.12 -0.46 0.87; H -5.02 -0.16 0.33; H -4.12 -1.56 1.00; H -4.11 -0.02 1.88; O -1.77 -0.39 0.73; O 1.08 -0.74 1.23; H 1.40 0.03 -0.24; H 1.94 -0.34 1.42"}], "lowest_complexes_found": [{"what": "the reactants' complex", "enthalpy_over_the_free_reactants_at_298_K_kJ_mol": {"ωB97M-V": -65.0, "PW6B95-D3(BJ)": -63.2, "PBE0-D3(BJ)": -64.6, "r²SCAN-D4": -75.6, "range": "12.4 kJ/mol, 18% of their mean size", "signs": "agree"}, "entropy_at_298_K_J_mol_K": -124.8, "parting": ["O–H 0.98 Å, order 0.95"], "forming": ["Cu–O 2.03 Å, order 0.38", "Cu–H 2.28 Å, order 0.00"], "charge_on_the_first_reactants_atoms_e": -0.13}]}], "rates": {"°C": [100, 200, 300, 400], "log10_rate_constant_cm3_per_molecule_and_s": {"ωB97M-V": [-29.4, -26.0, -23.8, -22.2], "PW6B95-D3(BJ)": [-28.8, -25.6, -23.4, -21.8], "PBE0-D3(BJ)": [-27.3, -24.3, -22.4, -21.0], "r²SCAN-D4": [-18.1, -17.0, -16.3, -15.8], "CCSD(T)": [-24.3, -22.0, -20.4, -19.3], "range": [11.3, 9.0, 7.5, 6.4]}, "ωB97M-V_log10_chance_per_collision": [-20.2, -16.8, -14.6, -13.0], "ωB97M-V_limited_at_300_°C_by": "the product's own free energy, as it can't fall apart faster than kT/h, so this is only a ceiling", "ωB97M-V_tunnelling_factor_at_the_highest_saddle": [1.1, 1.0, 1.0, 1.0]}, "doubts": ["A single product has to lose its energy in collisions, so at a reactor's low pressure the rate can be far lower, or the product may fall apart in another way.", "Some of these results are doubtful; see the notes after them."], "notes_on_the_results": {"doubts": ["In ωB97X-D3(BJ) CuH(acac)(OH) has a singlet form at least 181 kJ/mol lower, in which a new H–O bond has formed and a ligand has left the Cu, so it may not last."]}, "run_times": ["search over shapes, conformers and spins, with the learned potential OrbMol-v2, 3 runs (3 to 18 atoms): 13 to 127 s each on 4 vCPUs (AMD EPYC, Intel Xeon).", "ωB97X-D3(BJ) relaxations and vibrations, and single points in four functionals, in PySCF, 2 runs (15 to 18 atoms): 733 to 2,563 s each on 8 vCPUs (AMD EPYC).", "ωB97X-D3(BJ) relaxations and vibrations, and single points in four functionals, in PySCF (3 atoms): 18 s on 4 vCPUs (AMD EPYC).", "search for a reaction's path, with the learned potential OrbMol-v2, 2 runs (18 atoms): 453 to 497 s each on 16 vCPUs (AMD EPYC).", "ωB97X-D3(BJ) saddle search and vibrations, and single points in four functionals, in PySCF (18 atoms): 1,844 s on 8 vCPUs (AMD EPYC).", "ωB97X-D3(BJ) relaxation of a complex, its vibrations, and single points in four functionals, in PySCF (18 atoms): 1,484 s on 8 vCPUs (AMD EPYC).", "CCSD(T) in a triple-zeta basis, and MP2 in that and a quadruple-zeta one, in PySCF, 3 runs (15 to 18 atoms): 3,660 to 6,840 s each on 32 vCPUs (AMD EPYC).", "CCSD(T) in a triple-zeta basis, and MP2 in that and a quadruple-zeta one, in PySCF (3 atoms): 5 s on 4 vCPUs (AMD EPYC)."]}